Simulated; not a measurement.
{"formula": "Zr2Ru5B4", "space_group": "Pbam", "property": "Bader charges", "method": {"name": "r²SCAN, with Bader's analysis of the density", "program": "our DFT code", "known_error": "In our tests on over 100 crystals, our DFT code's and VASP's mean charges of an element differed by 0.01 e in the median, and by about 0.3 e at most, in perchlorates, where our DFT code's match a calculation with all the electrons."}, "notes": ["Sites are numbered by element in the order of the structure's list, and are given only where an element's atoms differ by 0.05 e or more.", "A Bader charge is not an oxidation state: in a salt it's usually smaller, and in an alloy it also counts how the atoms share the space.", "Our own script averages the atoms' charges, and gives any maximum of the density on a bond between two like atoms of a non-metal or metalloid to those atoms.", "Electrons between the atoms, as in an electride, count as an atom's unless the density has a maximum there."], "structure": {"cell": {"a": 8.848, "b": 9.87, "c": 2.995}, "sites": [["Zr", "4g", 0.1672, 0.1809, 0], ["Ru", "2b", 0, 0, 0.5], ["Ru", "4h", 0.0844, 0.7333, 0.5], ["Ru", "4h", 0.1804, 0.4447, 0.5], ["B", "4g", 0.0304, 0.5839, 0], ["B", "4g", 0.1428, 0.8976, 0]], "relaxed_in": "r²SCAN", "starting_structure": "a guess, made by putting other elements into another crystal's structure, and relaxing or resizing it with learned potentials"}, "values": {"mean_charges_e": {"Zr": 1.66, "Ru": -0.37, "B": -0.36}, "charges_of_unlike_sites_e": {"Ru1": -0.52, "Ru2": -0.55, "Ru3": -0.13, "B1": -0.32, "B2": -0.4}, "mean_basin_volumes_Å3": {"Zr": 12.0, "Ru": 15.0, "B": 8.0}}, "ground_state": {"method": "r²SCAN", "program": "our DFT code", "energy_above_hull_meV_per_atom": 0, "magnetic_order": "none"}, "run_times": {"this_property": ["Our DFT code, r²SCAN single point with Bader charges (22 atoms, 352 k-points): 31 s on 16 vCPUs (AMD EPYC)."]}}